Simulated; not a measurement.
{"formula": "FrRb2PdF5", "space_group": "P4/mbm", "property": "magnetic ground state among collinear orders", "method": {"name": "r²SCAN", "program": "dft", "known_error": "On insulators without a U in our tests, it told rightly whether a magnet has a net moment or is an antiferromagnet in 124 of 135, missed measured ordered moments by 0.4 μB on average, and gave an order to 9 of 22 that really have none."}, "notes": ["The values leave out spin–orbit coupling.", "Nearly all the compounds of Fr from which the hull is built are copies of like elements' compounds, so a missing competing phase is likelier than usual.", "In our tests on compounds of Rh, Ir, Pd, Pt or Au with oxygen or a halogen, the gap in r²SCAN was typically 30 to 50% narrower than HSE06's, which may itself be too wide.", "With spin–orbit coupling a gap in r²SCAN is usually too narrow, so it needn't be nearer the real one than the gap without."], "values": {"magnetic_order": "none", "kind_of_order_is_decided_in_this_method": true, "net_moment_μB_per_formula_unit": 0.0}, "structure": {"cell": {"a": 7.619, "c": 6.402}, "sites": [["Fr", "2a", 0, 0, 0], ["Rb", "4h", 0.176, 0.676, 0.5], ["Pd", "2d", 0, 0.5, 0], ["F", "2b", 0, 0, 0.5], ["F", "8k", 0.3717, 0.8717, 0.2181]], "relaxed_in": "r²SCAN", "starting_structure": "a guess, made by putting other elements into another crystal's structure, with its cell estimated from like compounds, by learned potentials and a fit to DFT's volumes"}, "ground_state": {"method": "r²SCAN", "program": "dft", "energy_above_hull_meV_per_atom": 0}, "notes_on_the_results": {"notes": ["No moments survive from a start with parallel spins."]}}